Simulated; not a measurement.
{"reaction": "Al(CH3CH(CH3)O)(CH3)2 + cyclo[OSiH2OSiH2] → Al(OSiH2OSiH2OCH(CH3)2)(CH3)2", "site": "cyclo[OSiH2OSiH2] stands for a siloxane ring of two Si. The surface is silica.", "what": "Exchange, which opens the ring. It breaks Al–O and Si–O, and makes Al–O and Si–O.", "abbreviations": {"CH3CH(CH3)O": "isopropoxide"}, "about": "In area-selective deposition, unwanted growth often starts at a few sites or flaws of the surface that should stay bare. This is one first reaction at such a site, of a precursor, a fragment of one, an inhibitor, a co-reactant or a by-product. The second reactant is a small molecule that stands for one site of a surface, and its other groups only cap the bonds that would go on into the solid. It's free in the gas, so it lacks the solid's stiffness, crowding and neighbouring sites, and a cap that bends round and binds can set a value or a trend. Each molecule is taken as a monomer, though some dimerise, as many of Al's do. The entropies and rates are those of two free molecules, so they don't give a chance of sticking to a surface. The reaction was listed by rule, so the same pair may react faster in another way, and its molecules may never have been made. A complex may be held by a cap, and needn't be the lowest. Formulas show which atoms were joined at the start, and no multiple bonds.", "method": {"program": "PySCF 2.15.1, in Gaussian basis sets with density fitting. Elements beyond Kr have scalar-relativistic core potentials, and lighter ones no relativity.", "search": "The learned potential OrbMol-v2 searched each molecule's shapes, conformers and spins. It sought the path from random guesses with the bonds half made, and by drawing the free molecules together, and followed each saddle down on both sides. Isomers of one complex are taken to interconvert freely.", "structures": "The lowest few forms of each molecule and the lowest path's saddles were relaxed in ωB97X-D3(BJ), in def2-TZVP with def2-SVP on C and H. So were that path's intermediates, and the reactants' complex and the deepest one where the potential binds them by over 34 kJ/mol, in one whole spin. That functional also gave the harmonic vibrations (by finite differences), the dipoles, the Mayer bond orders and the Hirshfeld charges, whose free atoms are spherical, spin-restricted Hartree–Fock ones.", "energies": "Single points on those structures in def2-TZVPD, with no counterpoise correction. ωB97M-V is the main method, and each molecule has the spin that is lowest in it. Open shells are unrestricted, and so is a singlet saddle, pair's complex or molecule with a partly filled d shell, where ωB97X-D3(BJ) finds that lower. Those states were tested for stability only in that functional, from which the others start. The d⁰ molecules of Cr, Ru and Os were tested too, unless a doubt says otherwise, but are taken as open shells only where all four functionals prefer that by 8 kJ/mol or more, since exact exchange favours it. Other singlet molecules are restricted and untested. r²SCAN has no exact exchange, and usually puts barriers too low. Spin–orbit coupling is left out, but for the levels of free O, OH and halogen atoms, which are from separate first-order PBE0 runs in our DFT code.", "thermal_terms": "Ideal gases at 1 bar, of rigid rotors with unscaled harmonic vibrations, each in one conformer. The entropy of modes under about 100 cm⁻¹ is damped by Grimme's formula. All the methods share these terms.", "rates": "Transition-state theory from the free reactants over each saddle, with Eckart's tunnelling. That is in series with their meeting, as hard spheres 5 Å across, and with the products' parting, by detailed balance with such a meeting (or for a single product, with its falling apart at kT/h). They're forward rates, in the limit of high pressure, with any complex in a steady state. An error of 10 kJ/mol changes one eightfold at 300 °C. The shared entropies' error can be tenfold too, and isn't in the spread."}, "known_errors": ["Against measurements on small molecules, ωB97M-V missed three of our five marks. Its reaction enthalpies are off by 7 kJ/mol on average (8%) in 27 cases with no transition metal, which passed, and by 20 (24%) in 14 with one, which missed. Its 16 rates of abstraction are off threefold on average, which passed. Its 12 other rates are off twentyfold, and their changes between like cases by 106%, which missed. The worst are its only two of transition metals: Ti(NMe2)4 with NH3 is ten million times too slow, for no known reason, and Fe(CO)4 with H2, which changes spin, 20,000 times too fast. Its 20 activation energies are off by 7 kJ/mol (42%), which missed. In that order CCSD(T), which lacks that Ti case, is off by 6%, 16%, elevenfold, eightfold and 21%. Four more cases have no calculated rate. Nearly all the rates are of silanes and germanes, and none is of Mo, W, Ru, Rh or Ir, nor of an exchange between centres, a silylation, an addition to an oxo or a transfer of O.", "In 47 random cases with a rate, most of them small, a separate search from other random starts gave one over ten times higher in 1 (2%), by 300,000 times, and over ten times lower in 2.", "DFT refines only the potential's lowest saddle for a stage, unless that fails. ", "No site's model was checked against a measurement on a surface. So a small difference between two sites may be chance."], "molecules": {"Al(CH3CH(CH3)O)(CH3)2": {"spin": "singlet", "reacting_bonds": ["Al–O 1.70 Å, order 1.14"], "charges_e": ["Al +0.61"], "dipole_D": 0.99, "symmetry_number": 1}, "cyclo[OSiH2OSiH2]": {"spin": "singlet", "reacting_bonds": ["Si–O 1.68 Å, order 1.06"], "charges_e": ["Si +0.50"], "dipole_D": 0.0, "symmetry_number": 4}, "Al(OSiH2OSiH2OCH(CH3)2)(CH3)2": {"spin": "singlet", "reacting_bonds": ["Al–O 1.75 Å, order 0.95", "Si–O 1.69 Å, order 0.88"], "charges_e": ["Al +0.49", "Si +0.49"], "dipole_D": 4.72, "symmetry_number": 1}}, "the_parted_bond_in_the_product": "Al–O 1.98 Å, order 0.42", "reaction_enthalpy_at_298_K_kJ_mol": {"ωB97M-V": -221.0, "PW6B95-D3(BJ)": -217.1, "PBE0-D3(BJ)": -217.7, "r²SCAN-D4": -222.5, "range": "5.4 kJ/mol, 2% of their mean size", "signs": "agree"}, "of_which_zero_point_kJ_mol": 9.4, "reaction_entropy_at_298_K_J_mol_K": -189.9, "ωB97M-V_reaction_free_energy_at_1_bar_kJ_mol": {"100 °C": -150.1, "200 °C": -131.2, "300 °C": -112.6, "400 °C": -94.2}, "paths": [{"whole_spin": "singlet", "tries": 88, "path": "The lowest found. A lower one may exist.", "stages": [{"no_barrier": "On the potential the free reactants can fall together into the product with no barrier. ωB97X-D3(BJ) single points at 27 places on that approach, from +3 to -240 kJ/mol over those molecules in their lowest spins, show none over 4 kJ/mol, though one between two of them wouldn't show, and that functional and basis tend to bind more than ωB97M-V does."}], "lowest_complexes_found": [{"what": "the reactants' complex", "enthalpy_over_the_free_reactants_at_298_K_kJ_mol": {"ωB97M-V": -87.8, "PW6B95-D3(BJ)": -94.8, "PBE0-D3(BJ)": -95.4, "r²SCAN-D4": -94.7, "range": "7.6 kJ/mol, 8% of their mean size", "signs": "agree"}, "entropy_at_298_K_J_mol_K": -194.9, "parting": ["Al–O 1.87 Å, order 0.56", "Si–O 1.68 Å, order 1.09"], "forming": ["Al–O 3.58 Å, order 0.02", "Si–O 1.73 Å, order 0.79"], "other_bonds_between_the_two": ["Al–Si 2.72 Å, order 0.18", "Al–H 1.70 Å, order 0.49"], "charge_on_the_first_reactants_atoms_e": 0.16}]}], "rates": {"no_saddle": "The methods enter only by the reaction's free energy, so their agreement says nothing of the rate's error.", "°C": [100, 200, 300, 400], "log10_rate_constant_cm3_per_molecule_and_s": {"hard spheres": [-9.5, -9.5, -9.4, -9.4]}, "ωB97M-V_log10_chance_per_collision": [0.0, 0.0, 0.0, 0.0], "ωB97M-V_limited_at_300_°C_by": "the reactants' meeting, so this is only a ceiling, and the need to line up can make the real rate far lower"}, "doubts": ["Some of these results are doubtful; see the notes after them."], "notes_on_the_results": {"doubts": ["In the product the new group has bent back and binds the metal again (Al–O 1.98 Å, order 0.42), which lowers its enthalpy and entropy. A surface may not allow that, unless it's by a neighbouring group of the site itself.", "In the product the parted bond is only 0.28 Å longer than it was, so some of it remains, as a bridge or as in a σ complex."]}, "run_times": ["search over shapes, conformers and spins, with the learned potential OrbMol-v2, 2 runs (8 to 20 atoms): 16 to 70 s each on 4 vCPUs (AMD EPYC).", "ωB97X-D3(BJ) relaxations and vibrations, and single points in four functionals, in PySCF, 2 runs (8 to 20 atoms): 87 to 726 s each on 8 vCPUs (AMD EPYC).", "search over shapes, conformers and spins, with the learned potential OrbMol-v2 (28 atoms): 168 s on 16 vCPUs (AMD EPYC).", "ωB97X-D3(BJ) relaxations and vibrations, and single points in four functionals, in PySCF (28 atoms): 3,440 s on 16 vCPUs (AMD EPYC).", "search for a reaction's path, with the learned potential OrbMol-v2 (28 atoms): 967 s on 16 vCPUs (AMD EPYC).", "ωB97X-D3(BJ) single points along a path, in PySCF (28 atoms): 795 s on 16 vCPUs (AMD EPYC).", "ωB97X-D3(BJ) relaxation of a complex, its vibrations, and single points in four functionals, in PySCF (28 atoms): 2,083 s on 16 vCPUs (AMD EPYC)."]}